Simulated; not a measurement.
{"formula": "Rb2LiTiSb2", "space_group": "Ibam", "property": "a calculation that gave no result", "of": {"calculation": "magnetocrystalline anisotropy", "settings": {"functional": "r2SCAN", "self-consistent": false}}, "method": {"name": "magnetocrystalline anisotropy, for the crystal as relaxed in r²SCAN+rVV10", "program": "dft"}, "notes": ["The remaining notes are on the crystal's structure and ground state.", "Without a U, the gap in r²SCAN+rVV10 of a compound with moments on an open d shell can be several times too narrow.", "r²SCAN+rVV10 can choose the wrong magnetic order, or give one to a crystal that really has none."], "structure": {"cell": {"a": 6.941, "b": 16.394, "c": 6.808}, "sites": [["Rb", "8j", 0.2254, 0.1756, 0], ["Li", "4a", 0, 0, 0.25], ["Ti", "4b", 0.5, 0, 0.25], ["Sb", "8j", 0.23, 0.41, 0]], "relaxed_in": "r²SCAN+rVV10", "starting_structure": "a guess, made by putting other elements into another crystal's structure, and relaxing or resizing it with learned potentials"}, "ground_state": {"method": "r²SCAN+rVV10", "program": "dft", "energy_above_hull_meV_per_atom": 0, "magnetic_order": "antiferromagnetic"}, "notes_on_the_results": {"notes": ["The anisotropy is not settled, since second variation couldn't be solved, and self-consistent runs alone aren't made for an order of so low a symmetry. The finest k-mesh has 25 points, with a smearing of 0.05 eV."]}, "run_times": {"this_calculation": ["r²SCAN single point with force-theorem magnetic anisotropy, stopped by an error (24 atoms, 25 k-points, spin-polarised): 3.0 min on 16 vCPUs (Intel Xeon).", "r²SCAN single point (24 atoms, 25 k-points, spin-polarised): 60 s on 16 vCPUs (Intel Xeon).", "pymatgen, Ewald sums of magnetic dipoles: 1 s on 4 vCPUs (AMD EPYC).", "Together these used 64 vCPU-minutes."]}}